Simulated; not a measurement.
{"material": "Fd-3m C(100) on Cmcm Sr₃Sn₂O₇(100)", "family": "junctions of semiconductors and insulators", "design": {"substrate": "Sr3Sn2O7", "film": "C", "fit": 1}, "method": "One abrupt interface between two stoichiometric slabs in vacuum, at 0 K, with the film strained to the substrate. Indices are on the axes of each space group's standard setting. Each crystal was relaxed beforehand in r²SCAN+rVV10 in VASP. The learned potential PET-MAD ranked its faces and endings, and with D3 chose the arrangement, and but for magnetic metals and some other magnets set the film's thinning and inner displacements and each slab's far face, which DFT holds as they are. r²SCAN+rVV10 in our DFT code (PAW, 480 eV, dipole correction) relaxed up to 6 Å on each side of the interface, and the same atoms of each slab alone, for up to three pairs of endings. The values are those of the pair with the highest work of separation less the cost of its two cuts, which is the potential's less what the bare slabs gain in DFT. A bare slab of diamond, Si, Ge or SiC is then run again, as a single point, from parallel and opposed spins on its atoms that lack a fourth neighbour. If that lowers it by over 0.02 J/m², the joined cell is run from the same start. The bare slab is also started with 2 µB on any atom that has only two neighbours, and relaxed from that. A cell that spin lowers by over 0.005 J/m², and leaves with a force of over 0.3 eV/Å, is relaxed again with it, and each cell's lowest state counts. That is done for the first pair of endings, and for any other that trails it by less than the first's bare slabs gain plus 0.15 J/m², and their ranking then counts each joined cell's gain too. Band edges are those of the unstrained bulk crystals in HSE06, plus any spin–orbit shift, lined up by the atoms' potentials in each slab's middle, and followed to the interface along any field there. The spin–orbit shifts of Sr₃Sn₂O₇ are from r²SCAN in VASP.", "check_against_measurements": {"summary": "The valence offsets were compared with published measurements on 103 pairs, whatever face was measured, and the conduction offsets on 40, many of them derived from measured gaps. They were 0.91 and 0.93 eV off (root mean square). Half of the valence offsets were within 0.38 eV, but 19 missed by over 1 eV, and the worst by 3.9 eV. Sorted afterwards, those with a face that is said to be made neutral by a partly filled plane, or with a warning of a field, did no better than predicting no change, and those with a gap of over 6 eV were about 1.2 eV off. The work and the dipole are unchecked. About a fifth of the library was added after this comparison: most of its magnets, ordered alloys and semimetals, every crystal of over 24 atoms, and those with Pr, Nd or a noble gas.", "properties": {"valence offset": {"bar": "missed, with a mean error in a change of 0.92 eV, against a bar of 0.35 and 1.76 for predicting no change", "least_change_taken_as_resolved": "0.95 eV"}, "conduction offset": {"bar": "missed, with a mean error in a change of 0.70 eV, against a bar of 0.35 and 1.42 for predicting no change", "least_change_taken_as_resolved": "0.95 eV"}}}, "known_limit": "Our DFT code often warns that a k-mesh, which is shifted off Γ, lacks the crystal's symmetry. For 107 bulk crystals with that warning, the HSE06 gaps were within 0.1 eV of VASP's. Its effect on the slabs is untested.", "warnings": ["Nothing tests how far the two crystals would react in time, or whether this interface could be grown. Other faces, endings or oxygen contents can give very different values."], "caution": "Some of these results are doubtful; see the notes after them.", "substrate": {"formula": "Sr3Sn2O7", "space_group": "Cmcm", "lattice_lengths_A": [20.533, 5.791, 5.709], "face": "(100)", "cells_in_the_ending": 1, "outer_planes_before_relaxing": "Sr₂O₂, Sn₂O₂ at 1.9 Å, O₂ at 2.3 Å", "on_the_relaxed_bare_face": "each element's outermost atom lies at a depth of 0.0 Å for O, 0.2 Å for Sr and 2.0 Å for Sn", "hse06_gap_eV": 4.12, "r2scan_rvv10_gap_without_spin_orbit_coupling_eV": 3.16, "spin_orbit_coupling_included": true, "bare_ionisation_energy_eV": 5.33, "bare_electron_affinity_eV": 1.21}, "film": {"formula": "C", "space_group": "Fd-3m", "lattice_lengths_A": [3.559, 3.559, 3.559], "face": "(100)", "cells_in_the_ending": 1, "outer_planes_before_relaxing": "C, C at 0.9 Å, C at 1.8 Å, C at 2.7 Å", "note": "The lattice lengths are the unstrained crystal's, and the bare levels the strained film's.", "hse06_gap_eV": 5.3, "r2scan_rvv10_gap_without_spin_orbit_coupling_eV": 4.34, "spin_orbit_coupling_included": false, "bare_ionisation_energy_eV": 6.64, "bare_electron_affinity_eV": 1.34}, "fit": "5 cells of C(100) on 1 of Sr₃Sn₂O₇(100), with [031] along [001], in 33.1 Å² and 138 atoms; the film is strained by +2.9% and +1.5% in the plane and −0.4% along its normal", "values": {"valence_offset_eV": 1.78, "conduction_offset_eV": 2.96, "work_of_separation_J_per_m2": null, "shortest_distance_across_A": 1.25, "interface_dipole_eV": 3.09, "alignment": "staggered (type II), with the lower conduction edge in Sr₃Sn₂O₇ and the higher valence edge in C"}, "standard_errors": {}, "definitions": {"valence_offset_eV": "The film's valence edge less the substrate's.", "conduction_offset_eV": "The film's conduction edge less the substrate's.", "work_of_separation_J_per_m2": "The energy to part the interface into two relaxed slabs, with the film still strained.", "shortest_distance_across_A": "The shortest distance between an atom of the substrate and one of the film.", "interface_dipole_eV": "How far joining raises the film's levels against the substrate's, from where a common vacuum level puts them."}, "search": ["Sr₃Sn₂O₇ ends, before relaxing and in one cell of its face, in Sr₂O₂, Sn₂O₂ at 1.9 Å, O₂ at 2.3 Å", "C ends, before relaxing and in one cell of its face, in C, C at 0.9 Å, C at 1.8 Å, C at 2.7 Å", "the far face of C, away from the interface, is capped with hydrogen, which the count of atoms includes"], "other_endings": [], "bonding": "shortest distance across 1.25 Å (C–O, the film's atom first); contacts within 1.17 times their covalent radii and 0.7 Å of both atoms' shortest: C–O 3.0 per nm² at 1.25 Å, C–Sr 15.1 per nm² at 2.66–3.10 Å", "structure": {"cell_A": [[5.709, 0.0, 0.0], [0.0, 5.791, 0.0], [0.0, 0.0, 48.0]], "symbols": "O O Sr Sr O O Sn Sn O O Sr Sr O O O O Sn Sn O O Sr Sr O O O O Sr Sr O O Sn Sn O O Sr Sr O O O O Sn Sn O O Sr Sr O O C C C C C C C C C C C C C C C C H H C C C C C C C C C C C C C C C C H H C C C C C C C C C C C C C C C C H H C C C C C C C C C C C C C C C C H H C C C C C C C C C C C C C C C C H H", "substrate_atoms": 48, "positions_from_the_learned_potential_A": [[1.44, 1.78, 6.54], [4.27, 4.01, 6.54], [1.43, 4.23, 6.77], [4.27, 1.55, 6.76], [2.85, 5.78, 8.3], [5.7, 0.0, 8.29], [1.43, 1.44, 8.54], [4.28, 4.35, 8.54], [2.86, 2.89, 8.86], [0.01, 2.9, 8.85], [4.28, 1.47, 10.57], [1.43, 4.32, 10.57], [4.28, 4.74, 10.56], [1.42, 1.05, 10.56], [2.85, 2.9, 12.28], [0.0, 2.9, 12.28], [4.28, 4.35, 12.58], [1.43, 1.44, 12.58], [2.85, 0.0, 12.82], [0.0, 0.0, 12.82], [4.28, 1.51, 14.39], [1.43, 4.28, 14.39], [4.28, 4.03, 14.6], [1.43, 1.76, 14.6], [1.43, 4.65, 16.78], [4.28, 1.14, 16.78], [1.43, 1.39, 16.99], [4.28, 4.41, 16.99], [2.85, 2.9, 18.56], [0.0, 2.9, 18.56], [1.43, 4.34, 18.8], [4.28, 1.45, 18.8], [2.85, 0.0, 19.1], [0.0, 0.0, 19.1], [4.33, 4.38, 20.76], [1.45, 1.4, 20.8], [4.29, 1.91, 20.81], [1.32, 3.92, 20.92], [3.05, 5.61, 22.53], [0.13, 0.18, 22.69], [4.25, 1.44, 22.72], [1.39, 4.29, 22.92], [2.69, 2.61, 23.27], [5.49, 2.93, 23.41], [3.96, 4.2, 25.03], [1.28, 1.34, 24.9], [3.76, 1.08, 25.99], [1.64, 4.75, 24.81], [3.9, 4.08, 40.45], [3.19, 5.16, 39.62], [2.06, 4.59, 38.72], [2.63, 3.43, 37.84], [3.77, 4.01, 36.96], [3.2, 5.17, 36.08], [2.06, 4.59, 35.19], [2.63, 3.43, 34.31], [3.77, 4.01, 33.42], [3.2, 5.17, 32.53], [2.06, 4.59, 31.65], [2.64, 3.42, 30.76], [3.77, 4.01, 29.82], [3.19, 5.14, 28.91], [1.97, 4.53, 28.07], [2.13, 3.15, 27.35], [4.81, 4.51, 40.71], [3.53, 3.9, 41.46], [5.04, 1.76, 40.45], [4.34, 2.85, 39.62], [3.2, 2.27, 38.72], [3.77, 1.11, 37.84], [4.91, 1.69, 36.96], [4.34, 2.85, 36.08], [3.2, 2.27, 35.19], [3.77, 1.11, 34.31], [4.91, 1.69, 33.42], [4.34, 2.85, 32.53], [3.2, 2.27, 31.65], [3.77, 1.11, 30.76], [4.9, 1.73, 29.88], [4.35, 2.88, 28.91], [3.14, 2.23, 28.05], [3.77, 1.11, 27.25], [0.25, 2.19, 40.71], [4.67, 1.59, 41.46], [1.62, 2.92, 40.45], [0.91, 4.01, 39.62], [5.48, 3.43, 38.72], [0.35, 2.27, 37.84], [1.49, 2.85, 36.96], [0.92, 4.01, 36.08], [5.48, 3.43, 35.19], [0.35, 2.27, 34.31], [1.49, 2.85, 33.42], [0.92, 4.01, 32.53], [5.48, 3.43, 31.65], [0.34, 2.28, 30.78], [1.49, 2.83, 29.92], [0.92, 4.0, 29.11], [5.58, 3.49, 28.08], [0.83, 2.51, 27.37], [2.53, 3.35, 40.71], [1.24, 2.74, 41.46], [2.76, 0.6, 40.45], [2.05, 1.69, 39.62], [0.91, 1.11, 38.72], [1.49, 5.75, 37.84], [2.63, 0.53, 36.96], [2.06, 1.69, 36.08], [0.92, 1.11, 35.19], [1.49, 5.75, 34.31], [2.63, 0.53, 33.42], [2.06, 1.69, 32.53], [0.92, 1.11, 31.65], [1.49, 5.74, 30.78], [2.64, 0.5, 29.88], [2.09, 1.6, 29.03], [0.92, 1.12, 28.12], [0.98, 5.5, 27.42], [3.67, 1.03, 40.71], [2.38, 0.43, 41.46], [0.48, 5.23, 40.45], [5.48, 0.53, 39.62], [4.34, 5.75, 38.72], [4.91, 4.59, 37.84], [0.35, 5.17, 36.96], [5.48, 0.53, 36.08], [4.34, 5.75, 35.19], [4.91, 4.59, 34.31], [0.35, 5.17, 33.42], [5.48, 0.53, 32.53], [4.34, 5.75, 31.65], [4.91, 4.6, 30.76], [0.34, 5.19, 29.92], [5.46, 0.64, 29.04], [4.4, 0.0, 28.06], [5.42, 4.87, 27.36], [1.39, 5.66, 40.71], [0.1, 5.06, 41.46]], "relaxed_positions_A": [[1.44, 1.78, 6.54], [4.27, 4.01, 6.54], [1.43, 4.23, 6.77], [4.27, 1.55, 6.76], [2.85, 5.78, 8.3], [5.7, 0.0, 8.29], [1.43, 1.44, 8.54], [4.28, 4.35, 8.54], [2.86, 2.89, 8.86], [0.01, 2.9, 8.85], [4.28, 1.47, 10.57], [1.43, 4.32, 10.57], [4.28, 4.74, 10.56], [1.42, 1.05, 10.56], [2.85, 2.9, 12.28], [0.0, 2.9, 12.28], [4.28, 4.35, 12.58], [1.43, 1.44, 12.58], [2.85, 0.0, 12.82], [0.0, 0.0, 12.82], [4.28, 1.51, 14.39], [1.43, 4.28, 14.39], [4.28, 4.03, 14.6], [1.43, 1.76, 14.6], [1.43, 4.65, 16.78], [4.28, 1.14, 16.78], [1.43, 1.39, 16.99], [4.28, 4.41, 16.99], [2.85, 2.9, 18.56], [0.0, 2.9, 18.56], [1.43, 4.34, 18.8], [4.28, 1.45, 18.8], [2.85, 0.0, 19.1], [0.0, 0.0, 19.1], [4.35, 4.38, 20.81], [1.46, 1.41, 20.84], [4.28, 1.9, 20.79], [1.31, 3.93, 20.87], [2.97, 5.65, 22.43], [0.08, 0.15, 22.61], [4.23, 1.45, 22.74], [1.39, 4.33, 22.91], [2.64, 2.64, 23.2], [5.47, 2.98, 23.35], [3.93, 4.14, 25.12], [1.27, 1.39, 24.9], [3.69, 0.96, 26.01], [1.64, 4.8, 24.79], [3.98, 4.05, 40.45], [3.27, 5.14, 39.62], [2.14, 4.57, 38.73], [2.71, 3.41, 37.85], [3.85, 3.99, 36.96], [3.28, 5.15, 36.08], [2.14, 4.57, 35.2], [2.71, 3.41, 34.31], [3.85, 3.99, 33.42], [3.28, 5.15, 32.54], [2.14, 4.57, 31.65], [2.72, 3.4, 30.76], [3.85, 3.99, 29.82], [3.27, 5.12, 28.92], [2.06, 4.5, 28.06], [2.26, 3.14, 27.27], [4.89, 4.48, 40.71], [3.61, 3.88, 41.46], [5.12, 1.74, 40.45], [4.42, 2.83, 39.62], [3.28, 2.25, 38.73], [3.85, 1.09, 37.85], [4.99, 1.67, 36.96], [4.42, 2.83, 36.08], [3.28, 2.25, 35.2], [3.85, 1.09, 34.31], [4.99, 1.67, 33.42], [4.42, 2.83, 32.54], [3.28, 2.25, 31.65], [3.85, 1.1, 30.76], [4.98, 1.71, 29.88], [4.43, 2.86, 28.91], [3.22, 2.22, 28.05], [3.83, 1.08, 27.25], [0.32, 2.17, 40.71], [4.75, 1.57, 41.46], [1.7, 2.9, 40.45], [0.99, 3.99, 39.62], [5.56, 3.41, 38.73], [0.42, 2.25, 37.85], [1.57, 2.83, 36.96], [1.0, 3.99, 36.08], [5.56, 3.41, 35.2], [0.42, 2.25, 34.31], [1.57, 2.83, 33.42], [1.0, 3.99, 32.54], [5.56, 3.41, 31.65], [0.42, 2.26, 30.78], [1.57, 2.81, 29.91], [1.0, 3.97, 29.09], [5.65, 3.46, 28.08], [0.84, 2.46, 27.3], [2.61, 3.33, 40.71], [1.32, 2.72, 41.46], [2.84, 0.58, 40.45], [2.13, 1.67, 39.62], [0.99, 1.09, 38.73], [1.57, 5.73, 37.85], [2.71, 0.51, 36.96], [2.14, 1.67, 36.08], [1.0, 1.09, 35.2], [1.57, 5.73, 34.31], [2.71, 0.51, 33.42], [2.14, 1.67, 32.54], [1.0, 1.09, 31.65], [1.57, 5.72, 30.78], [2.72, 0.48, 29.87], [2.16, 1.59, 29.02], [0.99, 1.11, 28.1], [1.06, 5.48, 27.44], [3.75, 1.01, 40.71], [2.46, 0.41, 41.46], [0.56, 5.21, 40.45], [5.56, 0.51, 39.62], [4.42, 5.72, 38.73], [4.99, 4.57, 37.85], [0.42, 5.15, 36.96], [5.56, 0.51, 36.08], [4.42, 5.73, 35.2], [4.99, 4.57, 34.31], [0.42, 5.15, 33.42], [5.56, 0.51, 32.54], [4.42, 5.73, 31.65], [4.99, 4.58, 30.76], [0.42, 5.16, 29.91], [5.54, 0.61, 29.03], [4.48, -0.01, 28.08], [5.49, 4.86, 27.38], [1.47, 5.64, 40.71], [0.18, 5.04, 41.46]], "largest_force_eV_per_A": 0.265}, "spins_of_the_dangling_bonds": ["from a start with 2 µB on any atom with only two neighbours, and in our DFT code's spheres, the 5 atoms with dangling bonds on C's joining face keep 0.11 to 0.66 µB, of both signs, when it's bare, and 0.00 to 0.12 µB, of both signs, in the joined cell, which started with parallel spins", "spin on the dangling bonds of its joining face lowers C's bare slab by 0.17 J/m², once it's relaxed again", "starting the dangling bonds with spin lowers the joined cell by 0.03 J/m²"], "notes_on_the_results": {"warnings": ["Alone, the slab of C has states deep in its gap, as a face that isn't fully reconstructed does. Its bare levels, the dipole and the work may therefore be far from a real surface's, and so may the line-up where the crystals hardly bond.", "The joined cell has next to no gap in r²SCAN, so the offsets depend on how the states there are filled.", "The joined cell has rearranged, moving an atom of O in Sr₃Sn₂O₇ by 1.3 Å, and another search could end elsewhere.", "The crystals have begun to react or mix, and the values include that. These atoms have lost at least half of their shortest bonds to their own crystal, and are bonded to the other: 1 O of Sr₃Sn₂O₇ (from Sn to C).", "The dangling bonds' spins were started only in the collinear ways that the method names, on structures that were found without them. r²SCAN often favours magnetism too much, and the real face may have none.", "The bare face of C has an atom with only two neighbours. Such an atom's two spins can lie parallel or paired at nearly the same energy, with quite different levels."], "why_null": "Values of work_of_separation_J_per_m2 that aren't known to be sound are left out."}, "run_times": ["structure search with the learned potential PET-MAD and D3 (138 atoms): 425 s on 16 vCPUs (AMD EPYC).", "r²SCAN+rVV10 potentials and edges of a bulk crystal in our DFT code, 2 runs (2 to 24 atoms): 7 to 11 s each on 16 vCPUs (AMD EPYC).", "HSE06 band edges of a bulk crystal in our DFT code (24 atoms): 8 s on 60 vCPUs (AMD EPYC).", "HSE06 band edges of a bulk crystal in our DFT code (2 atoms): 4 s on 16 vCPUs (AMD EPYC).", "r²SCAN+rVV10 relaxation of a slab in our DFT code, 4 runs (48 to 138 atoms): 35 to 1,883 s each on 16 vCPUs (Intel Xeon).", "r²SCAN+rVV10 single point of a slab in our DFT code, 3 runs (48 to 138 atoms): 29 to 63 s each on 16 vCPUs (Intel Xeon).", "r²SCAN+rVV10 single point of a slab, from further starts of its spins, in our DFT code, 6 runs (90 to 138 atoms): 52 to 233 s each on 16 vCPUs (AMD EPYC, Intel Xeon).", "r²SCAN+rVV10 relaxation of a slab, from further starts of its spins, in our DFT code, 3 runs (90 atoms): 451 to 2,948 s each on 16 vCPUs (AMD EPYC, Intel Xeon).", "HSE06 band edges of Sr₃Sn₂O₇, at listed points and over the zone, in our DFT code (24 atoms): 26 s on 16 vCPUs (AMD EPYC).", "HSE06 band edges of C, at listed points and over the zone, in our DFT code (2 atoms): 6 s on 16 vCPUs (AMD EPYC)."]}